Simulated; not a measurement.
{"series": "Adsorption of the radicals CH3, NH2, OH and F on GaN(0001), with three Cl for every four top Ga atoms", "what_changes": "the element", "about": "These values are gathered from the members' own records, and the series may have further members that aren't given here. A pair of members is compared in the methods that have both. The methods disagree on it if two put it in opposite orders, each by more than any stated margin, and it's otherwise too close to tell if one is within that margin. Signs are counted likewise. A percentage is null where the mean size is within the margin. Agreement between methods doesn't show that they're right.", "quantities": [{"quantity": "adsorption energy, in eV", "methods_and_checks": ["Plane-wave PAW DFT, with one adsorbate in a periodic slab's cell. A learned potential proposed the poses, r²SCAN+rVV10 relaxed the best, and the other functionals took its lowest structure, which they relaxed again on metals and left as it was elsewhere, so another form may be lower in them. Each value is for the lowest structure found in which the adsorbate stays whole, counted from the clean slab and the free adsorbate, and is negative for binding. A member that reacted in every start, or in effect in its lowest structure, is missing. Reactions weren't searched for and no barrier was calculated, so a member with no remark on a lower product may be only metastable too. Members can also differ in their cell, as each one's coverage shows, and unlike surfaces in their slab's thickness and in how fully they're ended."], "members": [{"member": "NH2", "note": "1.0 per nm²; N bonded to the surface's Ga at 1.93 Å, hydrogen-bonded; its class is unchecked against measurements; its own record has a doubt", "r²SCAN+rVV10": -1.61, "rev-vdW-DF2": -1.56, "RPBE-D3": -1.45, "HSE06-D3": -1.56, "ωB97M-V": -1.51}, {"member": "OH", "note": "1.0 per nm²; O bonded to the surface's Ga at 1.89 Å, hydrogen-bonded; the search also met a lower product of a reaction, at -1.83 eV in r²SCAN+rVV10; its class is unchecked against measurements", "r²SCAN+rVV10": -1.59, "rev-vdW-DF2": -1.72, "RPBE-D3": -1.51, "HSE06-D3": -1.29, "ωB97M-V": -1.2}, {"member": "F", "note": "1.0 per nm²; F bonded to the surface's Ga at 1.78 Å; the search also met a lower product of a reaction, at -2.63 eV in r²SCAN+rVV10; its class is unchecked against measurements", "r²SCAN+rVV10": -2.53, "rev-vdW-DF2": -2.75, "RPBE-D3": -2.39, "HSE06-D3": -2.08, "ωB97M-V": -1.98}], "agreement": {"margin": 0.05, "all methods": {"on_each_member's_sign": {"agree": 3, "disagree": 0}, "on_each_pair's_order": {"agree": 2, "disagree": 1}}, "rev-vdW-DF2 against r²SCAN+rVV10": {"on_each_member's_sign": {"agree": 3, "disagree": 0}, "on_each_pair's_order": {"agree": 2, "disagree": 0, "too_close_to_tell": 1}, "mean_difference": -0.1, "mean_absolute_difference_as_percent_of_the_mean_size": 7.0, "mean_absolute_difference_in_changes_between_members_as_percent_of_their_mean_size": 28.7}, "RPBE-D3 against r²SCAN+rVV10": {"on_each_member's_sign": {"agree": 3, "disagree": 0}, "on_each_pair's_order": {"agree": 2, "disagree": 0, "too_close_to_tell": 1}, "mean_difference": 0.127, "mean_absolute_difference_as_percent_of_the_mean_size": 6.6, "mean_absolute_difference_in_changes_between_members_as_percent_of_their_mean_size": 8.5}, "HSE06-D3 against r²SCAN+rVV10": {"on_each_member's_sign": {"agree": 3, "disagree": 0}, "on_each_pair's_order": {"agree": 2, "disagree": 0, "too_close_to_tell": 1}, "mean_difference": 0.267, "mean_absolute_difference_as_percent_of_the_mean_size": 14.0, "mean_absolute_difference_in_changes_between_members_as_percent_of_their_mean_size": 42.6}, "ωB97M-V against r²SCAN+rVV10": {"on_each_member's_sign": {"agree": 3, "disagree": 0}, "on_each_pair's_order": {"agree": 2, "disagree": 0, "too_close_to_tell": 1}, "mean_difference": 0.347, "mean_absolute_difference_as_percent_of_the_mean_size": 18.2, "mean_absolute_difference_in_changes_between_members_as_percent_of_their_mean_size": 47.9}}}]}